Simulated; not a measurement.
{"property": "nucleation of a metal on a surface: a small cluster, flat against heaped", "metal": "In", "atoms": 4, "substrate": "Mo(110)", "series": ["In clusters on Mo(110), by the number of atoms", "Clusters of 4 atoms on Mo(110), by the metal", "Clusters of 4 In atoms, by the substrate"], "slab": "The slab was cut from the bulk crystal, and its lowest 48 atoms are held. Its cell has 96 atoms.", "method": "Plane-wave PAW DFT, with a dipole correction, a 3×3 k-mesh and 0.15 eV of Gaussian smearing, from which the energies are extrapolated to none. r²SCAN+rVV10 (cutoff 450 eV) chose the structures. RPBE (420 eV) and PBEsol (420 eV) relaxed those again wherever they give a value, with no wider search. Each of these has its own lattice constant. In the DFT code each final energy had a search for lower electronic states with collinear spins, which doesn't try every magnetic order. There is no spin–orbit, zero-point or thermal term, and no vibrations were calculated. The free atom is in each method's lowest state, which needn't be the real atom's.", "search": "The learned potentials PET-MAD-S v1.6.0 and PET-OMat-S v1.0.0 (with D3) relaxed 200 random, grown and altered starts, and any that split or came within 4.3 Å of its periodic image was dropped. r²SCAN+rVV10 at 450 eV on a 2×2 k-mesh shifted off Γ began to relax 12 of their low structures, and went on with 6, of which 2 had the full settings. A potential also chose some of the relaxations' steps, but every structure here ends on DFT's own forces (at most 0.06 eV/Å, or 0.08 in the other relaxed methods).", "definitions": "A cluster is heaped if an atom sits on top of others, or stands over 1.2 Å above one and clearly further from the slab, so an upright one counts. Any other is called flat, and can be tilted, puckered or even three-dimensional. Either may be a saddle. One under which a bond of the slab has parted counts apart, as reacted. Reactions, alloying and defects weren't searched for. But for their difference, the energies are of the lower of flat and heaped, and a positive binding is a gain.", "known_errors": "This method missed our own marks against measurements. In r²SCAN+rVV10, dimers' binding on metals had a median error of 47% (0.09 eV; always guessing the measured median gives 34%), too strong in 6 of 14, with the right sign in 10 of 11 changes over 0.1 eV. Lone atoms' binding, nearly all on metals, had a median error of 26% (0.53 eV; always guessing the measured median gives 15%), too strong in 21 of 26, with the right sign in 48 of 62 changes over 0.1 eV. Whether the flat cluster of six is the lower gave the observed wetting in 50 of 59 pairs, and wrongly said 'wets' in 9 and 'does not wet' in 0, while guessing that metals alone are wetted gets 50. No nitride, silica or passivated face was among these. A search of twice the effort from another seed, on 25 random pairs of this sort, ended over 0.1 eV lower for 8 of 129 structures and as much higher for 1 (by at most 1.2 eV, or 11% of that one's binding against free atoms). It found 6 forms that the first hadn't, and missed 3. With a denser mesh (and a metal one layer thicker) or a wider sheet, the binding per atom of 12 clusters of four against free atoms moved by at most 0.09 eV (2%). Heaped less flat moved by at most 0.11 eV (10% of its mean size), but for one case whose new search missed the lowest heap, by 2.0 eV.", "doubts": ["Some of these results are doubtful; see the notes after them."], "energies_eV": {"heaped less flat, for the whole cluster (positive if flat is lower)": {"r²SCAN+rVV10": 1.21, "RPBE": 0.85, "PBEsol": 1.16}, "binding per atom, against lone adatoms": {"r²SCAN+rVV10": 0.22, "RPBE": 0.13, "PBEsol": 0.21}, "binding of the last atom, against a lone adatom": {"r²SCAN+rVV10": 0.37, "RPBE": 0.22, "PBEsol": 0.36}, "binding per atom, against free atoms": {"r²SCAN+rVV10": 3.56, "RPBE": 2.7, "PBEsol": 3.56}, "binding against two clusters, of 2 and 2 atoms": {"r²SCAN+rVV10": 0.37, "RPBE": 0.21, "PBEsol": 0.36}}, "agreement_on_the_sign": {"heaped less flat, for the whole cluster (positive if flat is lower)": "all 3 methods agree", "binding per atom, against lone adatoms": "all 3 methods agree"}, "structures_in_r²SCAN+rVV10": {"surface_cell_ang": [[10.89, -7.7], [7.26, 10.27]], "flat": {"shape": "planar", "raised_atoms": 0, "distances_between_neighbours_ang": [3.02, 3.02, 3.02, 3.02, 3.49], "each_atom's_nearest_in_the_slab_ang": ["Mo 2.86, Mo 2.86, Mo 3.03", "Mo 2.78, Mo 2.94, Mo 3.17, Mo 3.17", "Mo 2.86, Mo 2.86, Mo 3.04", "Mo 2.78, Mo 2.94, Mo 3.17, Mo 3.17"], "heights_over_the_clean_slab's_highest_atom_but_H_ang": [2.38, 2.32, 2.38, 2.32], "largest_move_of_a_slab_atom_but_H_ang": 0.09, "bader_charge_e": -0.11, "atoms'_Hirshfeld_moments_muB": [0.0, 0.0, 0.0, 0.0], "moment_of_the_cell_muB": 0.0, "work_function_eV": 4.57, "binding_within_the_cluster_lifted_off_and_frozen_eV": 4.97, "binding_of_that_frozen_cluster_to_the_slab_eV": 9.27, "distance_to_its_periodic_image_ang": 8.4, "atoms_from_its_middle_ang": ["In 2.02 -1.43 0.03", "In -1.01 -1.42 -0.03", "In -2.02 1.43 0.03", "In 1.01 1.42 -0.03"], "nearest_slab_atoms_ang": ["Mo 1.86 2.63 -2.39", "Mo -1.86 -2.63 -2.38", "Mo -2.75 -0.06 -2.30", "Mo 2.75 0.07 -2.30", "Mo -0.86 2.62 -2.30", "Mo 0.86 -2.62 -2.30", "Mo 0.00 0.00 -2.39", "Mo 3.62 -2.56 -2.29", "Mo -3.62 2.56 -2.29"]}, "heaped": {"shape": "three-dimensional", "raised_atoms": 1, "distances_between_neighbours_ang": [2.89, 2.89, 2.92, 3.37, 3.37, 3.64], "each_atom's_nearest_in_the_slab_ang": ["Mo 2.88, Mo 2.88, Mo 2.91", "Mo 2.74, Mo 2.90, Mo 3.12", "Mo 2.74, Mo 2.91, Mo 3.12", "Mo 4.40"], "heights_over_the_clean_slab's_highest_atom_but_H_ang": [2.36, 2.32, 2.32, 4.42], "largest_move_of_a_slab_atom_but_H_ang": 0.09, "bader_charge_e": 0.0, "atoms'_Hirshfeld_moments_muB": [0.0, 0.0, 0.0, 0.0], "moment_of_the_cell_muB": 0.0, "work_function_eV": 4.47, "binding_within_the_cluster_lifted_off_and_frozen_eV": 4.72, "binding_of_that_frozen_cluster_to_the_slab_eV": 8.3, "distance_to_its_periodic_image_ang": 8.9, "atoms_from_its_middle_ang": ["In -1.58 1.12 -0.50", "In -0.32 -2.01 -0.53", "In 1.79 0.97 -0.53", "In 0.11 -0.07 1.57"], "nearest_slab_atoms_ang": ["Mo -1.23 -3.08 -2.88", "Mo 2.49 2.19 -2.88", "Mo -0.23 2.18 -2.81", "Mo -2.13 -0.51 -2.81", "Mo 0.61 -0.43 -2.79", "Mo -3.00 2.12 -2.82", "Mo 1.55 -3.04 -2.82", "Mo 3.38 -0.45 -2.82"]}}, "lone_adatom": {"binding_against_the_free_atom_eV": {"r²SCAN+rVV10": 3.34, "RPBE": 2.57, "PBEsol": 3.35}, "in_r²SCAN+rVV10": {"each_atom's_nearest_in_the_slab_ang": ["Mo 2.77, Mo 2.77, Mo 3.11, Mo 3.11"], "heights_over_the_clean_slab's_highest_atom_but_H_ang": [2.23], "largest_move_of_a_slab_atom_but_H_ang": 0.06, "bader_charge_e": 0.03, "atoms'_Hirshfeld_moments_muB": [0.0], "moment_of_the_cell_muB": 0.0, "work_function_eV": 4.63}}, "free_atom's_unpaired_electrons": {"r²SCAN+rVV10": 1.0, "RPBE": 1.0, "PBEsol": 1.0}, "clean_slab_in_r²SCAN+rVV10": {"work_function_eV": 4.75}, "other_runs": "Those of the lone adatom, the clean slab and the other references are in this pair's record of two atoms, and each smaller cluster's in its own.", "notes_on_the_results": {"doubts": ["With 4 In a learned potential gave a lower structure that came too near its periodic image, such as an endless chain, so a larger cell may hold a lower and longer shape."]}, "run_times": ["search for a cluster's structures on the learned potential PET-MAD-S v1.6.0 (100 atoms): 356 s on 8 vCPUs (AMD EPYC).", "search for a cluster's structures on the learned potential PET-OMat-S v1.0.0 (100 atoms): 347 s on 8 vCPUs (AMD EPYC).", "r²SCAN+rVV10 points of a first look at a cluster (first steps chosen on PET-MAD-S v1.6.0, corrected to them), in the DFT code, 5 runs (100 atoms): 275 to 449 s each on 8 vCPUs (AMD EPYC 9755).", "r²SCAN+rVV10 points of a first look at a cluster (first steps chosen on PET-OMat-S v1.0.0, corrected to them), in the DFT code, 7 runs (100 atoms): 234 to 414 s each on 8 vCPUs (AMD EPYC 9755, Intel Xeon).", "r²SCAN+rVV10 points that relax a cluster (first steps chosen on PET-MAD-S v1.6.0, corrected to them), in the DFT code, 3 runs (100 atoms): 221 to 430 s each on 8 vCPUs (AMD EPYC 9755).", "r²SCAN+rVV10 points that relax a cluster (first steps chosen on PET-OMat-S v1.0.0, corrected to them), in the DFT code (100 atoms): 426 s on 8 vCPUs (AMD EPYC 9755).", "r²SCAN+rVV10 points that relax a cluster, with the search for lower states (first steps chosen on PET-OMat-S v1.0.0, corrected to them), in the DFT code, 2 runs (100 atoms): 835 to 908 s each on 32 vCPUs (AMD EPYC 9755).", "RPBE points that relax a cluster, with the search for lower states (first steps chosen on PET-OMat-S v1.0.0, corrected to them), in the DFT code, 2 runs (100 atoms): 193 to 441 s each on 32 vCPUs (AMD EPYC 9755, Intel Xeon).", "PBEsol points that relax a cluster, with the search for lower states (first steps chosen on PET-OMat-S v1.0.0, corrected to them), in the DFT code, 2 runs (100 atoms): 413 to 520 s each on 32 vCPUs (AMD EPYC 9755).", "r²SCAN+rVV10 single points of a cluster lifted off its slab, with the search for lower states, in the DFT code, 2 runs (4 atoms): 127 to 251 s each on 8 vCPUs (AMD EPYC 9755)."]}